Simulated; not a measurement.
{"series": "Adsorption of the compounds MF3 on hydroxylated anatase TiO₂(001), with 4.7 terminal OH per nm²", "what_changes": "the central atom M", "about": "These values are gathered from the members' own records, and the series may have further members that aren't given here. A pair of members is compared in the methods that have both. The methods disagree on it if two put it in opposite orders, each by more than any stated margin, and it's otherwise too close to tell if one is within that margin. Signs are counted likewise. A percentage is null where the mean size is within the margin. Agreement between methods doesn't show that they're right.", "quantities": [{"quantity": "adsorption energy, in eV", "methods_and_checks": ["Plane-wave PAW DFT, with one adsorbate in a periodic slab's cell. A learned potential proposed the poses, r²SCAN+rVV10 relaxed the best, and the other functionals took its lowest structure, which they relaxed again on metals and left as it was elsewhere, so another form may be lower in them. Each value is for the lowest structure found in which the adsorbate stays whole, counted from the clean slab and the free adsorbate, and is negative for binding. A member that reacted in every start, or in effect in its lowest structure, is missing. Reactions weren't searched for and no barrier was calculated, so a member with no remark on a lower product may be only metastable too. Members can also differ in their cell, as each one's coverage shows, and unlike surfaces in their slab's thickness and in how fully they're ended."], "members": [{"member": "BF3", "note": "0.8 per nm²; B bonded to the surface's O at 1.55 Å, hydrogen-bonded; its class is unchecked against measurements", "r²SCAN+rVV10": -1.0, "rev-vdW-DF2": -0.84, "RPBE-D3": -0.69, "HSE06-D3": -0.97, "ωB97M-V": -0.95}, {"member": "NF3", "note": "0.8 per nm²; no bond to the surface; the search also met a lower product of a reaction, at -4.58 eV in r²SCAN+rVV10; its class is unchecked against measurements", "r²SCAN+rVV10": -0.28, "rev-vdW-DF2": -0.18, "RPBE-D3": -0.16, "HSE06-D3": -0.19, "ωB97M-V": -0.26}, {"member": "ClF3", "note": "0.8 per nm²; F bonded to the surface's Ti at 1.92 Å, with 1 Cl–F bond much stretched; its class is unchecked against measurements; its own record has a doubt", "r²SCAN+rVV10": -1.12, "rev-vdW-DF2": -0.89, "RPBE-D3": -0.46, "HSE06-D3": -0.66, "ωB97M-V": -0.81}], "agreement": {"margin": 0.05, "all methods": {"on_each_member's_sign": {"agree": 3, "disagree": 0}, "on_each_pair's_order": {"agree": 2, "disagree": 1}}, "rev-vdW-DF2 against r²SCAN+rVV10": {"on_each_member's_sign": {"agree": 3, "disagree": 0}, "on_each_pair's_order": {"agree": 2, "disagree": 0, "too_close_to_tell": 1}, "mean_difference": 0.163, "mean_absolute_difference_as_percent_of_the_mean_size": 20.4, "mean_absolute_difference_in_changes_between_members_as_percent_of_their_mean_size": 15.5}, "RPBE-D3 against r²SCAN+rVV10": {"on_each_member's_sign": {"agree": 3, "disagree": 0}, "on_each_pair's_order": {"agree": 2, "disagree": 1}, "mean_difference": 0.363, "mean_absolute_difference_as_percent_of_the_mean_size": 45.4, "mean_absolute_difference_in_changes_between_members_as_percent_of_their_mean_size": 64.3}, "HSE06-D3 against r²SCAN+rVV10": {"on_each_member's_sign": {"agree": 3, "disagree": 0}, "on_each_pair's_order": {"agree": 2, "disagree": 1}, "mean_difference": 0.193, "mean_absolute_difference_as_percent_of_the_mean_size": 24.2, "mean_absolute_difference_in_changes_between_members_as_percent_of_their_mean_size": 51.2}, "ωB97M-V against r²SCAN+rVV10": {"on_each_member's_sign": {"agree": 3, "disagree": 0}, "on_each_pair's_order": {"agree": 2, "disagree": 1}, "mean_difference": 0.127, "mean_absolute_difference_as_percent_of_the_mean_size": 15.8, "mean_absolute_difference_in_changes_between_members_as_percent_of_their_mean_size": 34.5}}}]}